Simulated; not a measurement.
{"material": "R-3m RbPrSe₂(10-14) on R-3m AgScO₂(01-12)", "family": "junctions of semiconductors and insulators", "design": {"substrate": "AgScO2", "film": "RbPrSe2", "fit": 1}, "method": "One abrupt interface between two stoichiometric slabs in vacuum, at 0 K, with the film strained to the substrate. Indices are on the axes of each space group's standard setting. Each crystal was relaxed beforehand in r²SCAN+rVV10 in VASP. The learned potential PET-MAD ranked its faces and endings, and with D3 chose the arrangement, and but for magnetic metals and some other magnets set the film's thinning and inner displacements and each slab's far face, which DFT holds as they are. r²SCAN+rVV10 in our DFT code (PAW, 480 eV, dipole correction) relaxed up to 6 Å on each side of the interface, and the same atoms of each slab alone, for up to three pairs of endings. The values are those of the pair with the highest work of separation less the cost of its two cuts, which is the potential's less what the bare slabs gain in DFT. Band edges are those of the unstrained bulk crystals in HSE06, plus any spin–orbit shift from r²SCAN in VASP, lined up by the atoms' potentials in each slab's middle, and followed to the interface along any field there.", "check_against_measurements": {"summary": "The valence offsets were compared with published measurements on 103 pairs, whatever face was measured, and the conduction offsets on 40, many of them derived from measured gaps. They were 0.91 and 0.93 eV off (root mean square). Half of the valence offsets were within 0.38 eV, but 19 missed by over 1 eV, and the worst by 3.9 eV. Sorted afterwards, those with a face that is said to be made neutral by a partly filled plane, or with a warning of a field, did no better than predicting no change, and those with a gap of over 6 eV were about 1.2 eV off. The work and the dipole are unchecked. About a fifth of the library was added after this comparison: most of its magnets, ordered alloys and semimetals, every crystal of over 24 atoms, and those with Pr, Nd or a noble gas.", "properties": {"valence offset": {"bar": "missed, with a mean error in a change of 0.92 eV, against a bar of 0.35 and 1.76 for predicting no change", "least_change_taken_as_resolved": "0.95 eV"}, "conduction offset": {"bar": "missed, with a mean error in a change of 0.70 eV, against a bar of 0.35 and 1.42 for predicting no change", "least_change_taken_as_resolved": "0.95 eV"}}}, "known_limit": "Our DFT code often warns that a k-mesh, which is shifted off Γ, lacks the crystal's symmetry. For 107 bulk crystals with that warning, the HSE06 gaps were within 0.1 eV of VASP's. Its effect on the slabs is untested.", "warnings": ["The 4f electrons of Pr are held in the core, as for a trivalent atom, by pslibrary's PAW files with an added f projector that was set by agreement with VASP.", "In real RbPrSe₂, 4f levels can lie inside this gap, which may then be narrower, and neither code has them.", "Nothing tests how far the two crystals would react in time, or whether this interface could be grown. Other faces, endings or oxygen contents can give very different values."], "caution": "Some of these results are doubtful; see the notes after them.", "substrate": {"formula": "AgScO2", "space_group": "R-3m", "lattice_lengths_A": [3.199, 3.199, 18.572], "face": "(01-12)", "cells_in_the_ending": 1, "outer_planes_before_relaxing": "O, AgSc at 0.6 Å, O at 1.2 Å, O at 2.7 Å", "on_the_relaxed_bare_face": "each element's outermost atom lies at a depth of 0.0 Å for O, 0.6 Å for Sc and 0.6 Å for Ag", "hse06_gap_eV": 3.52, "r2scan_rvv10_gap_without_spin_orbit_coupling_eV": 2.52, "spin_orbit_coupling_included": true, "bare_ionisation_energy_eV": 6.1, "bare_electron_affinity_eV": 2.58}, "film": {"formula": "RbPrSe2", "space_group": "R-3m", "lattice_lengths_A": [4.378, 4.378, 23.768], "face": "(10-14)", "cells_in_the_ending": 1, "outer_planes_before_relaxing": "RbPrSe, Se at 0.4 Å", "on_the_relaxed_bare_face": "each element's outermost atom lies at a depth of 0.0 Å for Rb, 0.0 Å for Se and 0.4 Å for Pr", "note": "The lattice lengths are the unstrained crystal's, and the bare levels the strained film's.", "hse06_gap_eV": 2.51, "r2scan_rvv10_gap_without_spin_orbit_coupling_eV": 2.19, "spin_orbit_coupling_included": true, "bare_ionisation_energy_eV": 4.97, "bare_electron_affinity_eV": 2.45}, "fit": "2 cells of RbPrSe₂(10-14) on 4 of AgScO₂(01-12), with [20-2-1] along [4-1-3-1], in 82.7 Å² and 160 atoms; the film is strained by +3.9% and −3.3% in the plane and +0.2% along its normal", "values": {"valence_offset_eV": 0.97, "conduction_offset_eV": -0.04, "work_of_separation_J_per_m2": 0.66, "shortest_distance_across_A": 2.3, "interface_dipole_eV": -0.16, "alignment": "between types I and II, as the two conduction edges are nearly level"}, "standard_errors": {}, "definitions": {"valence_offset_eV": "The film's valence edge less the substrate's.", "conduction_offset_eV": "The film's conduction edge less the substrate's.", "work_of_separation_J_per_m2": "The energy to part the interface into two relaxed slabs, with the film still strained.", "shortest_distance_across_A": "The shortest distance between an atom of the substrate and one of the film.", "interface_dipole_eV": "How far joining raises the film's levels against the substrate's, from where a common vacuum level puts them."}, "search": ["the learned potential PET-MAD, with D3's dispersion, relaxed 32 placings, and has a work of separation of 0.76 J/m² for this one", "AgScO₂ ends, before relaxing and in one cell of its face, in O, AgSc at 0.6 Å, O at 1.2 Å, O at 2.7 Å", "RbPrSe₂ ends, before relaxing and in one cell of its face, in RbPrSe, Se at 0.4 Å", "the potential has no spin, and was given La in place of Pr"], "other_endings": [], "bonding": "shortest distance across 2.30 Å (Pr–O, the film's atom first); contacts within 1.17 times their covalent radii and 0.7 Å of both atoms' shortest: Pr–O 2.4 per nm² at 2.30–2.53 Å, Se–Ag 1.2 per nm² at 2.47 Å, Rb–O 2.4 per nm² at 2.99–3.02 Å, Se–Sc 2.4 per nm² at 3.08–3.17 Å, Pr–Ag 1.2 per nm² at 3.23 Å, Rb–Ag 1.2 per nm² at 3.35 Å", "structure": {"cell_A": [[6.399, 6.46, 0.0], [-6.399, 6.46, 0.0], [0.0, 0.0, 50.4]], "symbols": "O Ag Sc O O Ag Sc O O Ag Sc O O Ag Sc O O Ag Sc O O Ag Sc O O Ag Sc O O Ag Sc O O Ag Sc O O Ag Sc O O Ag Sc O O Ag Sc O O Ag Sc O O Ag Sc O O Ag Sc O O Ag Sc O O Ag Sc O O Ag Sc O O Ag Sc O O Ag Sc O O Ag Sc O O Ag Sc O O Ag Sc O O Ag Sc O O Ag Sc O O Ag Sc O O Ag Sc O O Ag Sc O Se Rb Pr Se Se Rb Pr Se Se Rb Pr Se Se Rb Pr Se Se Rb Pr Se Se Rb Pr Se Se Rb Pr Se Se Rb Pr Se Se Rb Pr Se Se Rb Pr Se Se Rb Pr Se Se Rb Pr Se", "substrate_atoms": 112, "positions_from_the_learned_potential_A": [[-0.0, 10.08, 7.3], [-0.0, 8.11, 7.88], [-1.6, 11.14, 7.89], [0.0, 12.54, 8.33], [-1.6, 10.93, 9.91], [-1.6, 8.95, 10.49], [-0.0, 12.22, 10.41], [-1.6, 6.96, 11.02], [-0.0, 11.73, 12.48], [-0.0, 9.75, 13.07], [-1.6, 6.52, 13.07], [-0.0, 7.77, 13.66], [4.8, 6.06, 15.14], [-1.6, 10.54, 15.73], [-0.0, 7.31, 15.73], [-1.6, 8.56, 16.32], [-3.2, 6.86, 17.79], [-0.0, 11.34, 18.38], [-1.6, 8.11, 18.38], [-0.0, 9.36, 18.97], [-1.59, 7.67, 20.43], [4.8, 5.64, 20.96], [-0.0, 8.93, 21.0], [-1.64, 10.14, 21.65], [-3.23, 8.33, 23.02], [-3.2, 6.38, 23.76], [-1.53, 9.66, 23.66], [-0.06, 11.02, 23.99], [3.2, 3.62, 7.3], [-3.2, 8.11, 7.88], [1.6, 4.68, 7.89], [3.2, 6.08, 8.33], [1.6, 4.47, 9.91], [1.6, 2.49, 10.49], [3.2, 5.76, 10.41], [-4.8, 6.96, 11.02], [3.2, 5.27, 12.48], [3.2, 3.29, 13.07], [-4.8, 6.52, 13.07], [-3.2, 7.77, 13.66], [1.6, 6.06, 15.14], [1.6, 4.08, 15.73], [-3.2, 7.31, 15.73], [1.6, 2.1, 16.32], [0.0, 0.4, 17.79], [3.2, 4.88, 18.38], [1.6, 1.65, 18.38], [-3.2, 9.36, 18.97], [-4.83, 7.68, 20.44], [1.61, 5.65, 20.99], [-3.2, 8.87, 21.05], [1.62, 3.7, 21.72], [-0.04, 2.08, 23.16], [6.3, 6.5, 23.38], [1.61, 3.21, 23.7], [3.24, 3.69, 24.82], [-3.2, 3.62, 7.3], [3.2, 8.11, 7.88], [1.6, 11.14, 7.89], [-3.2, 6.08, 8.33], [1.6, 10.93, 9.91], [1.6, 8.95, 10.49], [-3.2, 5.76, 10.41], [1.6, 6.96, 11.02], [-3.2, 5.27, 12.48], [-3.2, 3.29, 13.07], [1.6, 6.52, 13.07], [3.2, 7.77, 13.66], [-4.8, 6.06, 15.14], [1.6, 10.54, 15.73], [3.2, 7.31, 15.73], [1.6, 8.56, 16.32], [0.0, 6.86, 17.79], [-3.2, 4.88, 18.38], [1.6, 8.11, 18.38], [3.2, 9.36, 18.97], [1.6, 7.65, 20.44], [-4.78, 5.67, 20.99], [3.19, 8.84, 21.05], [1.63, 10.15, 21.61], [0.03, 8.46, 23.01], [0.03, 6.44, 23.42], [1.56, 9.83, 23.64], [-3.22, 4.35, 24.37], [-0.0, 3.62, 7.3], [-0.0, 1.65, 7.88], [-1.6, 4.68, 7.89], [0.0, 6.08, 8.33], [-1.6, 4.47, 9.91], [-1.6, 2.49, 10.49], [-0.0, 5.76, 10.41], [4.8, 6.96, 11.02], [-0.0, 5.27, 12.48], [-0.0, 3.29, 13.07], [4.8, 6.52, 13.07], [-0.0, 1.31, 13.66], [-1.6, 6.06, 15.14], [-1.6, 4.08, 15.73], [-0.0, 0.85, 15.73], [-1.6, 2.1, 16.32], [3.2, 6.86, 17.79], [-0.0, 4.88, 18.38], [-1.6, 1.65, 18.38], [-0.0, 2.9, 18.97], [4.82, 7.66, 20.46], [-1.62, 5.69, 20.97], [0.01, 2.45, 21.02], [-1.61, 3.72, 21.6], [3.24, 8.48, 23.12], [3.24, 6.92, 24.57], [-1.62, 3.44, 23.57], [0.05, 4.59, 24.35], [-1.82, 3.96, 43.1], [4.34, 6.95, 43.05], [1.08, 3.65, 42.7], [0.93, 6.72, 42.69], [1.17, 3.75, 39.81], [-2.22, 3.53, 39.69], [1.01, 6.81, 39.7], [4.01, 6.58, 39.49], [1.0, 6.8, 36.66], [0.81, 3.36, 36.45], [4.01, 6.59, 36.45], [-2.57, 3.15, 36.25], [3.99, 6.59, 33.45], [0.6, 6.38, 33.25], [-2.6, 3.14, 33.25], [0.41, 2.93, 33.04], [-2.61, 3.17, 30.29], [3.58, 6.21, 30.12], [0.4, 2.92, 29.98], [0.2, 5.91, 29.72], [0.44, 2.78, 26.98], [3.33, 9.43, 26.99], [-2.93, 9.37, 26.92], [3.13, 6.06, 26.9], [-5.02, 7.19, 43.1], [1.14, 10.18, 43.05], [-2.12, 6.88, 42.7], [-2.27, 9.95, 42.69], [-2.03, 6.98, 39.81], [-5.42, 6.76, 39.69], [-2.19, 10.04, 39.7], [0.81, 9.81, 39.49], [-2.2, 10.03, 36.66], [-2.39, 6.59, 36.45], [0.81, 9.82, 36.45], [-5.77, 6.38, 36.25], [0.79, 9.82, 33.45], [-2.6, 9.61, 33.25], [-5.8, 6.38, 33.25], [-2.78, 6.16, 33.04], [-5.8, 6.35, 30.25], [0.43, 9.35, 29.88], [-2.76, 6.22, 30.0], [-2.98, 9.26, 29.93], [-2.79, 6.35, 27.06], [0.24, 12.33, 26.66], [0.15, 5.79, 26.56], [0.01, 8.83, 26.25]], "relaxed_positions_A": [[-0.0, 10.08, 7.3], [-0.0, 8.11, 7.88], [-1.6, 11.14, 7.89], [0.0, 12.54, 8.33], [-1.6, 10.93, 9.91], [-1.6, 8.95, 10.49], [-0.0, 12.22, 10.41], [-1.6, 6.96, 11.02], [0.0, 11.73, 12.48], [0.0, 9.75, 13.07], [-1.6, 6.52, 13.07], [0.0, 7.77, 13.66], [4.8, 6.06, 15.14], [-1.6, 10.54, 15.73], [0.0, 7.31, 15.73], [-1.6, 8.56, 16.32], [-3.2, 6.86, 17.79], [0.0, 11.34, 18.38], [-1.6, 8.11, 18.38], [0.0, 9.36, 18.97], [-1.59, 7.65, 20.42], [4.79, 5.62, 20.99], [-0.0, 8.92, 21.01], [-1.65, 10.11, 21.65], [-3.24, 8.28, 23.0], [-3.21, 6.33, 23.76], [-1.53, 9.61, 23.68], [-0.06, 10.98, 23.94], [3.2, 3.62, 7.3], [-3.2, 8.11, 7.88], [1.6, 4.68, 7.89], [3.2, 6.08, 8.33], [1.6, 4.47, 9.91], [1.6, 2.49, 10.49], [3.2, 5.76, 10.41], [-4.8, 6.96, 11.02], [3.2, 5.27, 12.48], [3.2, 3.29, 13.07], [-4.8, 6.52, 13.07], [-3.2, 7.77, 13.66], [1.6, 6.06, 15.14], [1.6, 4.08, 15.73], [-3.2, 7.31, 15.73], [1.6, 2.1, 16.32], [0.0, 0.4, 17.79], [3.2, 4.88, 18.38], [1.6, 1.65, 18.38], [-3.2, 9.36, 18.97], [-4.83, 7.65, 20.43], [1.61, 5.63, 21.01], [-3.2, 8.84, 21.06], [1.61, 3.68, 21.72], [-0.04, 2.05, 23.14], [6.3, 6.47, 23.4], [1.6, 3.19, 23.73], [3.25, 3.64, 24.79], [-3.2, 3.62, 7.3], [3.2, 8.11, 7.88], [1.6, 11.14, 7.89], [-3.2, 6.08, 8.33], [1.6, 10.93, 9.91], [1.6, 8.95, 10.49], [-3.2, 5.76, 10.41], [1.6, 6.96, 11.02], [-3.2, 5.27, 12.48], [-3.2, 3.29, 13.07], [1.6, 6.52, 13.07], [3.2, 7.77, 13.66], [-4.8, 6.06, 15.14], [1.6, 10.54, 15.73], [3.2, 7.31, 15.73], [1.6, 8.56, 16.32], [0.0, 6.86, 17.79], [-3.2, 4.88, 18.38], [1.6, 8.11, 18.38], [3.2, 9.36, 18.97], [1.59, 7.62, 20.43], [-4.78, 5.66, 21.02], [3.19, 8.81, 21.07], [1.64, 10.12, 21.6], [0.03, 8.41, 22.99], [0.04, 6.41, 23.44], [1.56, 9.78, 23.64], [-3.23, 4.32, 24.35], [-0.0, 3.62, 7.3], [-0.0, 1.65, 7.88], [-1.6, 4.68, 7.89], [0.0, 6.08, 8.33], [-1.6, 4.47, 9.91], [-1.6, 2.49, 10.49], [-0.0, 5.76, 10.41], [4.8, 6.96, 11.02], [0.0, 5.27, 12.48], [0.0, 3.29, 13.07], [4.8, 6.52, 13.07], [0.0, 1.31, 13.66], [-1.6, 6.06, 15.14], [-1.6, 4.08, 15.73], [0.0, 0.85, 15.73], [-1.6, 2.1, 16.32], [3.2, 6.86, 17.79], [0.0, 4.88, 18.38], [-1.6, 1.65, 18.38], [0.0, 2.9, 18.97], [4.82, 7.64, 20.44], [-1.62, 5.67, 20.99], [0.01, 2.43, 21.04], [-1.61, 3.69, 21.6], [3.24, 8.44, 23.11], [3.21, 6.88, 24.55], [-1.62, 3.41, 23.59], [0.04, 4.55, 24.35], [-1.73, 4.01, 43.03], [4.43, 6.99, 42.98], [1.16, 3.69, 42.63], [1.01, 6.76, 42.62], [1.26, 3.79, 39.74], [-2.14, 3.57, 39.62], [1.1, 6.85, 39.63], [4.09, 6.63, 39.42], [1.09, 6.84, 36.59], [0.9, 3.4, 36.38], [4.1, 6.63, 36.38], [-2.48, 3.19, 36.18], [4.08, 6.63, 33.39], [0.69, 6.42, 33.18], [-2.51, 3.19, 33.18], [0.5, 2.98, 32.98], [-2.55, 3.17, 30.22], [3.63, 6.2, 30.08], [0.45, 2.91, 29.98], [0.24, 5.89, 29.64], [0.46, 2.72, 26.94], [3.32, 9.36, 26.98], [-2.93, 9.28, 26.92], [3.14, 5.97, 26.85], [-4.93, 7.24, 43.03], [1.23, 10.22, 42.98], [-2.04, 6.92, 42.63], [-2.18, 9.99, 42.62], [-1.94, 7.02, 39.74], [-5.34, 6.8, 39.62], [-2.1, 10.08, 39.63], [0.89, 9.86, 39.42], [-2.11, 10.08, 36.59], [-2.3, 6.63, 36.38], [0.9, 9.86, 36.38], [-5.68, 6.42, 36.18], [0.88, 9.86, 33.39], [-2.51, 9.65, 33.18], [-5.71, 6.42, 33.18], [-2.7, 6.21, 32.98], [-5.74, 6.35, 30.18], [0.47, 9.35, 29.92], [-2.73, 6.2, 29.98], [-2.94, 9.25, 29.88], [-2.78, 6.29, 27.01], [0.25, 12.26, 26.66], [0.16, 5.73, 26.59], [-0.0, 8.78, 26.22]], "largest_force_eV_per_A": 0.051}, "notes_on_the_results": {"warnings": ["The crystals have begun to react or mix, and the values include that. These atoms have lost at least half of their shortest bonds to their own crystal, and are bonded to the other: 1 Ag of AgScO₂ (from O to Se)."]}, "run_times": ["structure search with the learned potential PET-MAD and D3 (160 atoms): 204 s on 16 vCPUs (Intel Xeon).", "r²SCAN+rVV10 potentials and edges of a bulk crystal in our DFT code, 2 runs (4 atoms): 5 to 6 s each on 16 vCPUs (AMD EPYC).", "HSE06 band edges of a bulk crystal in our DFT code (4 atoms): 9 s on 16 vCPUs (AMD EPYC).", "HSE06 band edges of a bulk crystal in our DFT code (4 atoms): 21 s on 16 vCPUs (AMD EPYC).", "r²SCAN+rVV10 relaxation of a slab in our DFT code, 3 runs (48 to 160 atoms): 49 to 1,516 s each on 16 vCPUs (Intel Xeon).", "r²SCAN+rVV10 single point of a slab in our DFT code (160 atoms): 264 s on 60 vCPUs (Intel Xeon).", "r²SCAN+rVV10 single point of a slab in our DFT code, 2 runs (48 to 112 atoms): 55 to 142 s each on 16 vCPUs (Intel Xeon)."]}